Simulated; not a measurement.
{"material": "R3m MoS₂(0001) on P2₁/c As₂S₃(010)", "family": "junctions of semiconductors and insulators", "design": {"substrate": "As2S3", "film": "MoS2 R3m", "fit": 1}, "method": "One abrupt interface between two stoichiometric slabs in vacuum, at 0 K, with the film strained to the substrate. Indices are on the axes of each space group's standard setting. Each crystal was relaxed beforehand in r²SCAN+rVV10 in VASP. The learned potential PET-MAD ranked its faces and endings, and with D3 chose the arrangement, and but for magnetic metals and some other magnets set the film's thinning and inner displacements and each slab's far face, which DFT holds as they are. r²SCAN+rVV10 in our DFT code (PAW, 480 eV, dipole correction) relaxed up to 6 Å on each side of the interface, and the same atoms of each slab alone, for up to three pairs of endings. The values are those of the pair with the highest work of separation less the cost of its two cuts, which is the potential's less what the bare slabs gain in DFT. Band edges are those of the unstrained bulk crystals in HSE06, plus any spin–orbit shift from r²SCAN in VASP, lined up by the atoms' potentials in each slab's middle, and followed to the interface along any field there.", "check_against_measurements": {"summary": "The valence offsets were compared with published measurements on 103 pairs, whatever face was measured, and the conduction offsets on 40, many of them derived from measured gaps. They were 0.91 and 0.93 eV off (root mean square). Half of the valence offsets were within 0.38 eV, but 19 missed by over 1 eV, and the worst by 3.9 eV. Sorted afterwards, those with a face that is said to be made neutral by a partly filled plane, or with a warning of a field, did no better than predicting no change, and those with a gap of over 6 eV were about 1.2 eV off. The work and the dipole are unchecked. About a fifth of the library was added after this comparison: most of its magnets, ordered alloys and semimetals, every crystal of over 24 atoms, and those with Pr, Nd or a noble gas.", "properties": {"valence offset": {"bar": "missed, with a mean error in a change of 0.92 eV, against a bar of 0.35 and 1.76 for predicting no change", "least_change_taken_as_resolved": "0.95 eV"}, "conduction offset": {"bar": "missed, with a mean error in a change of 0.70 eV, against a bar of 0.35 and 1.42 for predicting no change", "least_change_taken_as_resolved": "0.95 eV"}}}, "known_limit": "Our DFT code often warns that a k-mesh, which is shifted off Γ, lacks the crystal's symmetry. For 107 bulk crystals with that warning, the HSE06 gaps were within 0.1 eV of VASP's. Its effect on the slabs is untested.", "warnings": ["Nothing tests how far the two crystals would react in time, or whether this interface could be grown. Other faces, endings or oxygen contents can give very different values."], "substrate": {"formula": "As2S3", "space_group": "P2_1/c", "lattice_lengths_A": [4.258, 9.609, 12.206], "face": "(010)", "cells_in_the_ending": 1, "outer_planes_before_relaxing": "S₂, As₂S at 0.9 Å, As₂S at 2.0 Å, S₂ at 2.7 Å", "on_the_relaxed_bare_face": "each element's outermost atom lies at a depth of 0.0 Å for S and 0.7 Å for As", "hse06_gap_eV": 2.7, "r2scan_rvv10_gap_without_spin_orbit_coupling_eV": 2.06, "spin_orbit_coupling_included": true, "bare_ionisation_energy_eV": 6.29, "bare_electron_affinity_eV": 3.59}, "film": {"formula": "MoS2", "space_group": "R3m", "lattice_lengths_A": [3.178, 3.178, 18.608], "face": "(0001)", "cells_in_the_ending": 1, "outer_planes_before_relaxing": "S, Mo at 1.6 Å", "on_the_relaxed_bare_face": "each element's outermost atom lies at a depth of 0.0 Å for S and 1.5 Å for Mo", "note": "The lattice lengths are the unstrained crystal's, and the bare levels the strained film's.", "hse06_gap_eV": 1.41, "r2scan_rvv10_gap_without_spin_orbit_coupling_eV": 1.02, "spin_orbit_coupling_included": true, "bare_ionisation_energy_eV": 5.77, "bare_electron_affinity_eV": 4.36}, "fit": "11 cells of MoS₂(0001) on 2 of As₂S₃(010), with [4-510] along [100], in 97.7 Å² and 212 atoms; the film is strained by +3.1% and −1.5% in the plane and +0.0% along its normal", "values": {"valence_offset_eV": 0.56, "conduction_offset_eV": -0.73, "work_of_separation_J_per_m2": 0.28, "shortest_distance_across_A": 3.16, "interface_dipole_eV": 0.04, "alignment": "straddling (type I), with the lower conduction edge in MoS₂ and the higher valence edge in MoS₂"}, "standard_errors": {}, "definitions": {"valence_offset_eV": "The film's valence edge less the substrate's.", "conduction_offset_eV": "The film's conduction edge less the substrate's.", "work_of_separation_J_per_m2": "The energy to part the interface into two relaxed slabs, with the film still strained.", "shortest_distance_across_A": "The shortest distance between an atom of the substrate and one of the film.", "interface_dipole_eV": "How far joining raises the film's levels against the substrate's, from where a common vacuum level puts them."}, "search": ["the learned potential PET-MAD, with D3's dispersion, relaxed 32 placings, and has a work of separation of 0.30 J/m² for this one", "As₂S₃ ends, before relaxing and in one cell of its face, in S₂, As₂S at 0.9 Å, As₂S at 2.0 Å, S₂ at 2.7 Å", "MoS₂ ends, before relaxing and in one cell of its face, in S, Mo at 1.6 Å"], "other_endings": [], "bonding": "shortest distance across 3.16 Å (S–S, the film's atom first); contacts within 1.17 times their covalent radii and 0.7 Å of both atoms' shortest: none", "structure": {"cell_A": [[8.516, 0.0, 0.0], [-0.088, 11.472, 0.0], [0.0, 0.0, 56.0]], "symbols": "S S As As S S As As S S S S As As S S As As S S S S As As S S As As S S S S As As S S As As S S S S As As S S As As S S S S As As S S As As S S S S As As S S As As S S S S As As S S As As S S S Mo S S Mo S S Mo S S Mo S S Mo S S Mo S S Mo S S Mo S S Mo S S Mo S S Mo S S Mo S S Mo S S Mo S S Mo S S Mo S S Mo S S Mo S S Mo S S Mo S S Mo S S Mo S S Mo S S Mo S S Mo S S Mo S S Mo S S Mo S S Mo S S Mo S S Mo S S Mo S S Mo S S Mo S S Mo S S Mo S S Mo S S Mo S S Mo S S Mo S S Mo S S Mo S S Mo S S Mo S", "substrate_atoms": 80, "positions_from_the_learned_potential_A": [[0.11, 9.72, 7.16], [0.16, 4.65, 7.25], [1.6, 11.31, 7.83], [1.66, 3.08, 7.93], [2.47, 7.18, 8.16], [0.38, 1.44, 8.88], [3.75, 8.82, 9.13], [3.77, 5.61, 9.19], [2.23, 10.38, 9.78], [2.28, 4.01, 9.91], [2.02, 7.48, 11.96], [2.08, 1.14, 12.14], [0.55, 5.89, 12.69], [0.57, 2.69, 12.82], [3.93, 10.07, 12.96], [1.84, 4.33, 13.8], [2.65, 8.43, 13.94], [2.72, 0.15, 14.06], [4.16, 6.88, 14.61], [4.2, 1.75, 14.79], [-0.03, 9.72, 16.77], [0.0, 4.6, 16.95], [1.45, 11.32, 17.5], [1.51, 3.04, 17.62], [2.33, 7.14, 17.77], [0.24, 1.4, 18.6], [3.6, 8.78, 18.74], [3.62, 5.58, 18.87], [2.09, 10.33, 19.42], [2.14, 3.99, 19.6], [1.78, 7.54, 21.67], [1.84, 1.05, 21.82], [0.32, 5.9, 22.32], [0.34, 2.66, 22.37], [3.7, 10.05, 22.85], [1.62, 4.32, 23.34], [2.4, 8.37, 23.7], [2.48, 0.22, 23.83], [3.9, 6.73, 24.26], [3.98, 1.85, 24.37], [4.37, 9.72, 7.16], [4.42, 4.65, 7.25], [5.86, 11.31, 7.83], [5.92, 3.08, 7.93], [6.73, 7.18, 8.16], [4.64, 1.44, 8.88], [8.01, 8.82, 9.13], [8.03, 5.61, 9.19], [6.49, 10.38, 9.78], [6.54, 4.01, 9.91], [6.28, 7.48, 11.96], [6.34, 1.14, 12.14], [4.81, 5.89, 12.69], [4.83, 2.69, 12.82], [8.18, 10.07, 12.96], [6.1, 4.33, 13.8], [6.91, 8.43, 13.94], [6.98, 0.15, 14.06], [8.42, 6.88, 14.61], [8.46, 1.75, 14.79], [4.23, 9.72, 16.77], [4.26, 4.6, 16.95], [5.7, 11.32, 17.5], [5.77, 3.04, 17.62], [6.59, 7.14, 17.77], [4.5, 1.4, 18.6], [7.86, 8.78, 18.74], [7.88, 5.58, 18.87], [6.35, 10.33, 19.42], [6.4, 3.99, 19.6], [6.05, 7.54, 21.68], [6.12, 1.05, 21.81], [4.58, 5.89, 22.28], [4.61, 2.65, 22.35], [7.97, 10.05, 22.87], [5.88, 4.31, 23.32], [6.65, 8.37, 23.72], [6.73, 0.22, 23.82], [8.17, 6.77, 24.3], [8.23, 1.85, 24.38], [4.48, 7.62, 48.84], [5.01, 5.87, 47.3], [4.48, 7.61, 45.75], [2.67, 7.93, 42.72], [3.19, 6.18, 41.17], [2.67, 7.93, 39.62], [3.2, 6.19, 36.51], [4.47, 7.57, 34.97], [3.2, 6.19, 33.42], [4.48, 7.54, 30.39], [5.0, 5.79, 28.84], [4.48, 7.55, 27.31], [3.73, 4.49, 48.84], [4.26, 2.74, 47.3], [3.73, 4.49, 45.75], [1.92, 4.8, 42.72], [2.44, 3.05, 41.17], [1.92, 4.8, 39.62], [2.44, 3.06, 36.51], [3.72, 4.44, 34.97], [2.45, 3.06, 33.42], [3.73, 4.41, 30.39], [4.25, 2.66, 28.84], [3.73, 4.41, 27.28], [2.98, 1.36, 48.84], [3.42, 11.08, 47.3], [2.98, 1.36, 45.75], [1.17, 1.67, 42.72], [1.6, 11.39, 41.17], [1.17, 1.67, 39.62], [1.61, 11.4, 36.51], [2.97, 1.31, 34.97], [1.61, 11.4, 33.42], [2.97, 1.28, 30.39], [3.41, 11.0, 28.84], [2.97, 1.28, 27.3], [7.57, 8.66, 48.84], [8.1, 6.91, 47.3], [7.57, 8.66, 45.75], [5.75, 8.97, 42.72], [6.28, 7.22, 41.17], [5.76, 8.97, 39.62], [6.28, 7.23, 36.51], [7.56, 8.61, 34.97], [6.29, 7.23, 33.42], [7.57, 8.58, 30.39], [8.09, 6.83, 28.83], [7.56, 8.58, 27.29], [6.82, 5.53, 48.84], [7.35, 3.78, 47.3], [6.82, 5.53, 45.75], [5.0, 5.84, 42.72], [5.53, 4.09, 41.17], [5.01, 5.84, 39.62], [5.53, 4.1, 36.51], [6.81, 5.48, 34.97], [5.54, 4.1, 33.42], [6.82, 5.45, 30.38], [7.34, 3.7, 28.83], [6.81, 5.45, 27.28], [6.07, 2.4, 48.84], [6.6, 0.65, 47.3], [6.07, 2.4, 45.75], [4.25, 2.71, 42.72], [4.78, 0.96, 41.17], [4.26, 2.71, 39.62], [4.78, 0.97, 36.51], [6.06, 2.35, 34.97], [4.79, 0.97, 33.42], [6.07, 2.33, 30.38], [6.59, 0.58, 28.83], [6.07, 2.33, 27.29], [5.23, 10.74, 48.84], [5.76, 8.99, 47.3], [5.23, 10.74, 45.75], [3.42, 11.06, 42.72], [3.94, 9.31, 41.17], [3.42, 11.06, 39.62], [3.94, 9.32, 36.51], [5.22, 10.7, 34.97], [3.95, 9.32, 33.42], [5.23, 10.67, 30.39], [5.75, 8.92, 28.84], [5.22, 10.67, 27.29], [2.15, 9.7, 48.84], [2.67, 7.95, 47.3], [2.15, 9.7, 45.75], [0.33, 10.01, 42.72], [0.85, 8.26, 41.17], [0.33, 10.01, 39.62], [0.86, 8.27, 36.51], [2.13, 9.65, 34.97], [0.86, 8.27, 33.42], [2.13, 9.63, 30.39], [2.66, 7.87, 28.85], [2.14, 9.62, 27.29], [1.4, 6.57, 48.84], [1.92, 4.82, 47.3], [1.4, 6.57, 45.75], [8.09, 6.88, 42.72], [0.1, 5.13, 41.17], [8.09, 6.88, 39.62], [0.11, 5.15, 36.51], [1.38, 6.52, 34.97], [0.11, 5.15, 33.42], [1.39, 6.49, 30.39], [1.92, 4.75, 28.84], [1.4, 6.49, 27.29], [0.65, 3.44, 48.84], [1.17, 1.69, 47.3], [0.65, 3.44, 45.75], [7.34, 3.76, 42.72], [7.87, 2.01, 41.17], [7.34, 3.76, 39.62], [7.87, 2.02, 36.51], [0.63, 3.4, 34.97], [7.87, 2.02, 33.42], [0.64, 3.37, 30.39], [1.16, 1.62, 28.84], [0.65, 3.38, 27.29], [8.41, 0.32, 48.84], [0.33, 10.04, 47.3], [8.41, 0.31, 45.75], [6.59, 0.63, 42.72], [7.03, 10.35, 41.17], [6.59, 0.63, 39.62], [7.03, 10.36, 36.51], [8.4, 0.27, 34.97], [7.04, 10.36, 33.42], [8.4, 0.24, 30.39], [0.32, 9.96, 28.84], [8.4, 0.23, 27.29]], "relaxed_positions_A": [[0.11, 9.72, 7.16], [0.16, 4.65, 7.25], [1.6, 11.31, 7.83], [1.66, 3.08, 7.93], [2.47, 7.18, 8.16], [0.38, 1.44, 8.88], [3.75, 8.82, 9.13], [3.77, 5.61, 9.19], [2.23, 10.38, 9.78], [2.28, 4.01, 9.91], [2.02, 7.48, 11.96], [2.08, 1.14, 12.14], [0.55, 5.89, 12.69], [0.57, 2.69, 12.82], [3.93, 10.07, 12.96], [1.84, 4.33, 13.8], [2.65, 8.43, 13.94], [2.72, 0.15, 14.06], [4.16, 6.88, 14.61], [4.2, 1.75, 14.79], [-0.03, 9.72, 16.77], [0.0, 4.6, 16.95], [1.45, 11.32, 17.5], [1.51, 3.04, 17.62], [2.33, 7.14, 17.77], [0.24, 1.4, 18.6], [3.6, 8.78, 18.74], [3.62, 5.58, 18.87], [2.09, 10.33, 19.42], [2.14, 3.99, 19.6], [1.78, 7.55, 21.68], [1.85, 1.06, 21.82], [0.33, 5.9, 22.33], [0.35, 2.67, 22.37], [3.71, 10.06, 22.81], [1.62, 4.32, 23.36], [2.42, 8.38, 23.7], [2.5, 0.22, 23.82], [3.91, 6.74, 24.25], [3.98, 1.86, 24.37], [4.37, 9.72, 7.16], [4.42, 4.65, 7.25], [5.86, 11.31, 7.83], [5.92, 3.08, 7.93], [6.73, 7.18, 8.16], [4.64, 1.44, 8.88], [8.01, 8.82, 9.13], [8.03, 5.61, 9.19], [6.49, 10.38, 9.78], [6.54, 4.01, 9.91], [6.28, 7.48, 11.96], [6.34, 1.14, 12.14], [4.81, 5.89, 12.69], [4.83, 2.69, 12.82], [8.18, 10.07, 12.96], [6.1, 4.33, 13.8], [6.91, 8.43, 13.94], [6.98, 0.15, 14.06], [8.42, 6.88, 14.61], [8.46, 1.75, 14.79], [4.23, 9.72, 16.77], [4.26, 4.6, 16.95], [5.7, 11.32, 17.5], [5.77, 3.04, 17.62], [6.59, 7.14, 17.77], [4.5, 1.4, 18.6], [7.86, 8.78, 18.74], [7.88, 5.58, 18.87], [6.35, 10.33, 19.42], [6.4, 3.99, 19.6], [6.05, 7.55, 21.68], [6.12, 1.05, 21.81], [4.6, 5.88, 22.28], [4.62, 2.66, 22.35], [7.97, 10.05, 22.82], [5.89, 4.31, 23.34], [6.66, 8.39, 23.7], [6.76, 0.21, 23.81], [8.16, 6.78, 24.29], [8.23, 1.85, 24.38], [4.51, 7.64, 48.89], [5.04, 5.89, 47.34], [4.51, 7.64, 45.79], [2.69, 7.95, 42.76], [3.22, 6.2, 41.21], [2.7, 7.95, 39.66], [3.22, 6.21, 36.56], [4.5, 7.59, 35.01], [3.23, 6.21, 33.46], [4.48, 7.54, 30.39], [5.0, 5.79, 28.84], [4.48, 7.55, 27.31], [3.76, 4.51, 48.89], [4.29, 2.76, 47.34], [3.76, 4.51, 45.79], [1.94, 4.82, 42.76], [2.47, 3.07, 41.21], [1.95, 4.82, 39.66], [2.47, 3.08, 36.56], [3.75, 4.46, 35.01], [2.48, 3.08, 33.46], [3.73, 4.41, 30.38], [4.25, 2.66, 28.83], [3.73, 4.41, 27.28], [3.01, 1.38, 48.89], [3.45, 11.1, 47.34], [3.01, 1.38, 45.79], [1.19, 1.69, 42.76], [1.63, 11.41, 41.21], [1.2, 1.69, 39.66], [1.64, 11.42, 36.56], [3.0, 1.33, 35.01], [1.64, 11.42, 33.46], [2.97, 1.28, 30.38], [3.41, 11.0, 28.84], [2.96, 1.27, 27.31], [7.6, 8.68, 48.89], [8.13, 6.93, 47.34], [7.6, 8.68, 45.79], [5.78, 8.99, 42.76], [6.31, 7.24, 41.21], [5.78, 8.99, 39.66], [6.31, 7.25, 36.56], [7.59, 8.63, 35.01], [6.31, 7.25, 33.46], [7.57, 8.58, 30.38], [8.09, 6.83, 28.83], [7.56, 8.58, 27.29], [6.85, 5.55, 48.89], [7.38, 3.8, 47.34], [6.85, 5.55, 45.79], [5.03, 5.86, 42.76], [5.56, 4.11, 41.21], [5.03, 5.86, 39.66], [5.56, 4.12, 36.56], [6.84, 5.5, 35.01], [5.56, 4.12, 33.46], [6.82, 5.45, 30.38], [7.34, 3.7, 28.83], [6.81, 5.45, 27.28], [6.1, 2.42, 48.89], [6.63, 0.67, 47.34], [6.1, 2.42, 45.79], [4.28, 2.73, 42.76], [4.81, 0.98, 41.21], [4.28, 2.73, 39.66], [4.81, 1.0, 36.56], [6.09, 2.38, 35.01], [4.81, 1.0, 33.46], [6.06, 2.32, 30.38], [6.58, 0.57, 28.83], [6.06, 2.32, 27.28], [5.26, 10.77, 48.89], [5.79, 9.02, 47.34], [5.26, 10.76, 45.79], [3.44, 11.08, 42.76], [3.97, 9.33, 41.21], [3.45, 11.08, 39.66], [3.97, 9.34, 36.56], [5.25, 10.72, 35.01], [3.98, 9.34, 33.46], [5.23, 10.67, 30.39], [5.75, 8.92, 28.85], [5.22, 10.66, 27.29], [2.17, 9.72, 48.89], [2.7, 7.97, 47.34], [2.17, 9.72, 45.79], [0.36, 10.03, 42.76], [0.88, 8.28, 41.21], [0.36, 10.03, 39.66], [0.89, 8.3, 36.56], [2.16, 9.68, 35.01], [0.89, 8.3, 33.46], [2.13, 9.62, 30.39], [2.66, 7.87, 28.85], [2.14, 9.62, 27.29], [1.42, 6.59, 48.89], [1.95, 4.85, 47.34], [1.42, 6.59, 45.79], [8.12, 6.91, 42.76], [0.13, 5.16, 41.21], [8.12, 6.91, 39.66], [0.14, 5.17, 36.56], [1.41, 6.55, 35.01], [0.14, 5.17, 33.46], [1.38, 6.49, 30.38], [1.92, 4.74, 28.84], [1.4, 6.5, 27.29], [0.67, 3.47, 48.89], [1.2, 1.72, 47.34], [0.67, 3.46, 45.79], [7.37, 3.78, 42.76], [7.9, 2.03, 41.21], [7.37, 3.78, 39.66], [7.9, 2.04, 36.56], [0.66, 3.42, 35.01], [7.9, 2.04, 33.46], [0.63, 3.37, 30.38], [1.15, 1.62, 28.84], [0.64, 3.37, 27.29], [8.44, 0.34, 48.89], [0.36, 10.06, 47.34], [8.44, 0.34, 45.79], [6.62, 0.65, 42.76], [7.06, 10.37, 41.21], [6.62, 0.65, 39.66], [7.06, 10.38, 36.56], [8.43, 0.29, 35.01], [7.06, 10.38, 33.46], [8.4, 0.24, 30.38], [0.32, 9.96, 28.84], [8.4, 0.23, 27.29]], "largest_force_eV_per_A": 0.021}, "run_times": ["structure search with the learned potential PET-MAD and D3 (212 atoms): 455 s on 16 vCPUs (AMD EPYC).", "r²SCAN+rVV10 potentials and edges of a bulk crystal in our DFT code, 2 runs (3 to 20 atoms): 8 to 9 s each on 16 vCPUs (AMD EPYC).", "HSE06 band edges of a bulk crystal in our DFT code, 2 runs (3 to 20 atoms): 17 to 20 s each on 16 vCPUs (AMD EPYC).", "r²SCAN+rVV10 relaxation of a slab in our DFT code, 3 runs (80 to 212 atoms): 52 to 558 s each on 16 vCPUs (AMD EPYC, Intel Xeon).", "r²SCAN+rVV10 single point of a slab in our DFT code, 3 runs (80 to 212 atoms): 69 to 596 s each on 16 vCPUs (Intel Xeon)."]}